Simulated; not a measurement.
{"subject": "Diffusion of Ag in place of Al, with one Al vacancy, along the Σ5 (310)[001] symmetric tilt boundary of Al3Sc (L12)", "series": ["Vacancies, alone or with a guest, diffusing along the Σ5 (310)[001] symmetric tilt boundary of Al3Sc (L12), in which the moving element changes", "Diffusion of Ag in place of Al, with one Al vacancy, along grain boundaries of Al3Sc (L12), in which the boundary changes"], "method": "Plane-wave PAW r²SCAN, at a cutoff of 420 eV, with no spin–orbit coupling, zero-point energy, tunnelling or entropy. The periodic cell has 176 sites and one defect, 8.2 Å from its images. Its size is fixed, as are the atoms at its second boundary, 14.6 Å away. The perfect crystal's cell has 108 sites, and meshes that are about as dense. A learned potential proposed the defect's forms and the hops between them, some of several atoms at once, within about 4.5 Å of the boundary. An optimiser of ours then relaxed on r²SCAN's forces the forms that might be lowest, and the forms and saddles of the lowest routes, aiming at 0.03 eV/Å, on 4 k-points and with a Gaussian smearing of 0.25 eV. Those runs had no spin. It passed by those of the host's hops that the potential, corrected by the case's DFT results, put about 0.3 eV or more under their route's top. Hops in which atoms pass from site to site in a ring round the cell, or that take an antisite about half its width from the rest of the defect, were left out. Each relaxed hop was traced from end to end, in steps that move no atom by more than about 1 Å, so a short one may have no points but its ends and its top. No frequencies were calculated. Each energy is a single point on 19 k-points, with a search for lower electronic states, extrapolated from a smearing of 0.15 eV. There the program solves a few k-points and interpolates to the rest, and the search's trials take a coarser mesh. The other methods are such single points on r²SCAN's deciding structures, on 19 k-points, scaled to their own volume of Al3Sc: PBEsol (330 eV, lengths × 0.9961) and RPBE (330 eV, lengths × 1.0128). Lengths, charges and moments are r²SCAN's. A route is a chain of hops that carries Ag on without end, at least partly along the named direction, and its migration barrier is its highest point over that defect's lowest form. A guest and its vacancy or extra atom travel together, within about half the cell's width, so routes on which they part are left out. Of the host's atoms only Al was sent from site to site, so forms and routes with antisites weren't sought, though any that turned up count. They could raise or lower the barrier. Each migration barrier counts from the lowest state in its own cell, so where the boundary binds the mover it can have a higher one than the crystal and still carry more.", "known_errors": "In random cases without a gap, a second search, twice as hard and on another potential, changed the easiest direction's value by 0.03 eV on average (2% of the mean value), and by over 0.1 eV in 4 of 32, and the other direction's by 0.02 eV on average (1% of the mean value), and by over 0.1 eV in 3 of 32. In tests, mostly of metals' grain boundaries, a new search in a cell of about twice the area changed the easiest direction's value by 0.15 eV on average (8% of the mean value), and by over 0.1 eV in 7 of 12, and the other direction's by 0.13 eV on average (6% of the mean value), and by over 0.1 eV in 3 of 11. One ordered boundary or interface at 0 K isn't a real one, which is more disordered and has many routes. ", "lab_check": "Too few measurements could be compared to pass or fail our migration barriers in conducting compounds. The mean error of r²SCAN was 1.56 eV for 3 loosely measured activation energies of guests in films of TiN (205% of their size, with all of ours too high). Such measurements disagree widely, and a film may have open gaps between its grains.", "clean_boundary": {"method": "r²SCAN", "crystal": "L12", "sigma": 5, "disorientation_deg": 36.87, "energy_J_m2": 0.948, "excess_volume_A": 0.36, "work_of_separation_J_m2": 2.34, "roomiest_hole_radius_A": 2.33, "roomiest_hole_radius_in_the_bulk_A": 2.04, "repeat_in_coincidence_cells": 1, "found_by": "A search of 14,203 trials on interatomic potentials, ranked by the learned PET-MAD, varied the grains' slide, the boundary's number of atoms and its repeat, at the crystal's composition. r²SCAN relaxed the lowest candidates, and this is the lowest of those that ended soundly, or the simplest that ties with it."}, "in_the_perfect_crystal": [{"defect": "Ag in place of Al, with one Al vacancy", "searched": {"PET-MAD": {"starts": 30, "forms": 11, "paths": 33}, "r²SCAN": {"forms": 10, "paths": 8, "further_tops_looked_at": 7}}, "forms": [{"form": "A", "Ag": {"neighbours_A": {"Al": [2.86, 2.86, 2.86, 2.86, 2.87, 2.87, 2.87, 2.87], "Sc": [2.95, 2.95, 2.95, 2.96]}, "next_atom_beyond_those_A": 4.08, "Voronoi_volume_A3": 17.1, "from_the_nearest_Al_site_A": 0.0, "Bader_charge_e": -1.29}, "emptiest_Al_site_before_it_was_emptied": {"neighbours_A": {"Sc": [2.89, 2.89, 2.89, 2.89], "Al": [2.89, 2.89, 2.89, 2.89, 2.89, 2.89, 2.89, 2.89]}, "next_atom_beyond_those_A": 4.09, "Voronoi_volume_A3": 17.1}, "nearest_atom_to_that_site_now_A": 2.86, "Ag_to_that_A": 7.65, "over_the_lowest_form_eV": {"r²SCAN": 0.0}}, {"form": "B", "Ag": {"neighbours_A": {"Al": [2.86, 2.86, 2.86, 2.87, 2.87, 2.87, 2.87, 2.87], "Sc": [2.95, 2.95, 2.95, 2.95]}, "next_atom_beyond_those_A": 4.08, "Voronoi_volume_A3": 17.1, "from_the_nearest_Al_site_A": 0.0, "Bader_charge_e": -1.28}, "emptiest_Al_site_before_it_was_emptied": {"neighbours_A": {"Sc": [2.89, 2.89, 2.89, 2.89], "Al": [2.89, 2.89, 2.89, 2.89, 2.89, 2.89, 2.89, 2.89]}, "next_atom_beyond_those_A": 4.09, "Voronoi_volume_A3": 17.1}, "nearest_atom_to_that_site_now_A": 2.86, "Ag_to_that_A": 7.08, "over_the_lowest_form_eV": {"r²SCAN": 0.0}}, {"form": "C", "Ag": {"neighbours_A": {"Al": [2.85, 2.85, 2.86, 2.87, 2.87, 2.87, 2.87, 2.88], "Sc": [2.94, 2.94, 2.95, 2.96]}, "next_atom_beyond_those_A": 4.07, "Voronoi_volume_A3": 17.1, "from_the_nearest_Al_site_A": 0.02, "Bader_charge_e": -1.29}, "emptiest_Al_site_before_it_was_emptied": {"neighbours_A": {"Sc": [2.89, 2.89, 2.89, 2.89], "Al": [2.89, 2.89, 2.89, 2.89, 2.89, 2.89, 2.89, 2.89]}, "next_atom_beyond_those_A": 4.09, "Voronoi_volume_A3": 17.1}, "nearest_atom_to_that_site_now_A": 2.86, "Ag_to_that_A": 5.76, "over_the_lowest_form_eV": {"r²SCAN": 0.02}}, {"form": "D", "Ag": {"neighbours_A": {"Al": [2.86, 2.86, 2.86, 2.86, 2.87, 2.87, 2.89, 2.89], "Sc": [2.94, 2.94, 2.95, 2.95]}, "next_atom_beyond_those_A": 4.08, "Voronoi_volume_A3": 17.1, "from_the_nearest_Al_site_A": 0.0, "Bader_charge_e": -1.27}, "emptiest_Al_site_before_it_was_emptied": {"neighbours_A": {"Sc": [2.89, 2.89, 2.89, 2.89], "Al": [2.89, 2.89, 2.89, 2.89, 2.89, 2.89, 2.89, 2.89]}, "next_atom_beyond_those_A": 4.09, "Voronoi_volume_A3": 17.1}, "nearest_atom_to_that_site_now_A": 2.86, "Ag_to_that_A": 6.46, "over_the_lowest_form_eV": {"r²SCAN": 0.05}}, {"form": "E", "Ag": {"neighbours_A": {"Al": [2.84, 2.84, 2.84, 2.84, 2.88, 2.88, 2.88, 2.88], "Sc": [2.95, 2.95, 2.95, 2.95]}, "next_atom_beyond_those_A": 4.04, "Voronoi_volume_A3": 17.0, "from_the_nearest_Al_site_A": 0.03, "Bader_charge_e": -1.28}, "emptiest_Al_site_before_it_was_emptied": {"neighbours_A": {"Sc": [2.89, 2.89, 2.89, 2.89], "Al": [2.89, 2.89, 2.89, 2.89, 2.89, 2.89, 2.89, 2.89]}, "next_atom_beyond_those_A": 4.09, "Voronoi_volume_A3": 17.1}, "nearest_atom_to_that_site_now_A": 2.86, "Ag_to_that_A": 4.12, "over_the_lowest_form_eV": {"r²SCAN": 0.08}}, {"form": "F", "Ag": {"neighbours_A": {"Al": [2.84, 2.85, 2.85, 2.85, 2.86, 2.86, 2.87], "Sc": [2.94, 2.94, 2.95, 2.95]}, "next_atom_beyond_those_A": 4.07, "Voronoi_volume_A3": 18.3, "from_the_nearest_Al_site_A": 0.02, "Bader_charge_e": -1.26}, "emptiest_Al_site_before_it_was_emptied": {"neighbours_A": {"Sc": [2.89, 2.89, 2.89, 2.89], "Al": [2.89, 2.89, 2.89, 2.89, 2.89, 2.89, 2.89, 2.89]}, "next_atom_beyond_those_A": 4.09, "Voronoi_volume_A3": 17.1}, "nearest_atom_to_that_site_now_A": 2.84, "Ag_to_that_A": 2.91, "over_the_lowest_form_eV": {"r²SCAN": 0.1}}], "main_hops": [{"hop": 1, "between_forms": ["A", "D"], "atoms_that_move_A": [["Al", 2.83]], "Al_at_the_top": {"neighbours_A": {"Al": [2.54, 2.54, 2.95, 2.95], "Sc": [2.77, 2.77]}, "next_atom_beyond_those_A": 3.43, "Voronoi_volume_A3": 21.6, "Bader_charge_e": -0.72}, "top_over_its_two_ends_eV": {"r²SCAN": [1.07, 1.02]}, "top_over_the_lowest_form_eV": {"r²SCAN": 1.07}}, {"hop": 2, "between_forms": ["one that isn't listed", "B"], "atoms_that_move_A": [["Al", 2.83]], "Al_at_the_top": {"neighbours_A": {"Al": [2.54, 2.54, 2.95, 2.96], "Sc": [2.77, 2.77]}, "next_atom_beyond_those_A": 3.42, "Voronoi_volume_A3": 21.6, "Bader_charge_e": -0.72}, "top_over_the_lowest_form_eV": {"r²SCAN": 1.07}}, {"hop": 3, "between_forms": ["F", "F"], "atoms_that_move_A": [["Ag", 2.92]], "Ag_at_the_top": {"neighbours_A": {"Al": [2.51, 2.51, 2.84, 2.86], "Sc": [2.84, 2.84]}, "next_atom_beyond_those_A": 3.53, "Voronoi_volume_A3": 21.6, "Bader_charge_e": -1.25}, "top_over_its_two_ends_eV": {"r²SCAN": [1.0, 1.0]}, "top_over_the_lowest_form_eV": {"r²SCAN": 1.1}}, {"hop": 4, "between_forms": ["E", "D"], "atoms_that_move_A": [["Al", 2.83]], "Al_at_the_top": {"neighbours_A": {"Al": [2.54, 2.54, 2.94, 2.95], "Sc": [2.77, 2.77]}, "next_atom_beyond_those_A": 3.43, "Voronoi_volume_A3": 21.6, "Bader_charge_e": -0.73}, "top_over_its_two_ends_eV": {"r²SCAN": [1.02, 1.06]}, "top_over_the_lowest_form_eV": {"r²SCAN": 1.11}}], "lowest_route_in_any_direction": {"hops_in_a_repeat": 16, "repeat_A": 4.09, "highest_hop": 4, "migration_barrier_eV": {"r²SCAN": 1.11, "PBEsol": 1.14, "RPBE": 0.96}}}], "at_the_boundary": [{"defect": "Ag in place of Al, with one Al vacancy", "searched": {"PET-MAD": {"starts": 292, "forms": 281, "paths": 358}, "r²SCAN": {"forms": 44, "paths": 40, "further_tops_looked_at": 3}}, "forms": [{"form": "A", "Ag": {"height_A": 0.93, "neighbours_A": {"Al": [2.66, 2.68, 2.68, 2.7, 2.7, 2.72, 2.8, 2.8], "Sc": [3.08, 3.08]}, "next_atom_beyond_those_A": 3.82, "Voronoi_volume_A3": 16.7, "from_the_nearest_Al_site_A": 0.07}, "emptiest_Al_site_before_it_was_emptied": {"height_A": 0.86, "neighbours_A": {"Al": [2.65, 2.7, 2.72, 2.72, 2.72, 2.76, 2.82, 2.82], "Sc": [3.01, 3.01]}, "next_atom_beyond_those_A": 3.91, "Voronoi_volume_A3": 16.8}, "nearest_atom_to_that_site_now_A": 2.57, "Ag_to_that_A": 4.09, "over_the_lowest_form_eV": {"r²SCAN": 0.0}}, {"form": "B", "Ag": {"height_A": 2.43, "neighbours_A": {"Al": [2.64, 2.73, 2.75, 2.8, 2.84, 2.88, 2.93, 2.95], "Sc": [3.03, 3.05, 3.13]}, "next_atom_beyond_those_A": 4.05, "Voronoi_volume_A3": 18.0, "from_the_nearest_Al_site_A": 0.15}, "emptiest_Al_site_before_it_was_emptied": {"height_A": 0.86, "neighbours_A": {"Al": [2.65, 2.7, 2.72, 2.72, 2.72, 2.76, 2.82, 2.82], "Sc": [3.01, 3.01]}, "next_atom_beyond_those_A": 3.91, "Voronoi_volume_A3": 16.8}, "nearest_atom_to_that_site_now_A": 2.54, "Ag_to_that_A": 2.64, "over_the_lowest_form_eV": {"r²SCAN": 0.31}}, {"form": "C", "Ag": {"height_A": 1.18, "neighbours_A": {"Al": [2.59, 2.6, 2.85, 2.86, 2.87, 2.91, 2.96, 3.03], "Sc": [2.98, 2.98, 3.22]}, "next_atom_beyond_those_A": 3.41, "Voronoi_volume_A3": 17.7, "from_the_nearest_Al_site_A": 0.05}, "emptiest_Al_site_before_it_was_emptied": {"height_A": 0.86, "neighbours_A": {"Al": [2.65, 2.7, 2.72, 2.72, 2.72, 2.76, 2.82, 2.82], "Sc": [3.01, 3.01]}, "next_atom_beyond_those_A": 3.91, "Voronoi_volume_A3": 16.8}, "nearest_atom_to_that_site_now_A": 2.57, "Ag_to_that_A": 4.99, "over_the_lowest_form_eV": {"r²SCAN": 0.34}}, {"form": "D", "Ag": {"height_A": 0.99, "neighbours_A": {"Al": [2.63, 2.65, 2.7, 2.71, 2.73, 2.77, 2.88], "Sc": [3.06, 3.15]}, "next_atom_beyond_those_A": 3.73, "Voronoi_volume_A3": 18.8, "from_the_nearest_Al_site_A": 0.15}, "emptiest_Al_site_before_it_was_emptied": {"height_A": 2.5, "neighbours_A": {"Al": [2.72, 2.72, 2.79, 2.79, 2.85, 2.93, 2.96, 2.96, 2.98], "Sc": [2.94, 2.94, 3.11]}, "next_atom_beyond_those_A": 3.97, "Voronoi_volume_A3": 17.0}, "nearest_atom_to_that_site_now_A": 2.53, "Ag_to_that_A": 2.58, "over_the_lowest_form_eV": {"r²SCAN": 0.73}}, {"form": "E", "Ag": {"height_A": 2.48, "neighbours_A": {"Al": [2.6, 2.6, 2.81, 2.81, 2.84, 2.91, 2.91, 2.96], "Sc": [3.0, 3.0, 3.16]}, "next_atom_beyond_those_A": 4.04, "Voronoi_volume_A3": 17.6, "from_the_nearest_Al_site_A": 0.05}, "emptiest_Al_site_before_it_was_emptied": {"height_A": 1.24, "neighbours_A": {"Al": [2.75, 2.75, 2.82, 2.82, 2.92, 2.93, 2.94, 2.94, 3.5], "Sc": [2.9, 2.9, 3.22]}, "next_atom_beyond_those_A": 4.06, "Voronoi_volume_A3": 18.1}, "nearest_atom_to_that_site_now_A": 2.69, "Ag_to_that_A": 2.88, "over_the_lowest_form_eV": {"r²SCAN": 0.85}}, {"form": "F", "Ag": {"height_A": 1.88, "neighbours_A": {"Al": [2.59, 2.64, 2.78, 2.79, 2.87, 2.88, 2.98], "Sc": [2.94, 2.97, 3.14, 3.18]}, "next_atom_beyond_those_A": 4.02, "Voronoi_volume_A3": 17.8, "from_the_nearest_Al_site_A": 0.06}, "emptiest_Al_site_before_it_was_emptied": {"height_A": 1.2, "neighbours_A": {"Al": [2.65, 2.65, 2.91, 2.91, 2.91, 2.92, 2.92, 2.93], "Sc": [2.95, 2.95, 3.15, 3.42]}, "next_atom_beyond_those_A": 3.97, "Voronoi_volume_A3": 17.8}, "nearest_atom_to_that_site_now_A": 2.31, "Ag_to_that_A": 2.95, "over_the_lowest_form_eV": {"r²SCAN": 1.28}}, {"form": "G", "Ag": {"height_A": 2.94, "neighbours_A": {"Al": [2.65, 2.68, 2.83, 2.83, 2.84, 2.84, 2.99, 2.99], "Sc": [2.94, 2.95, 3.12, 3.12]}, "next_atom_beyond_those_A": 3.99, "Voronoi_volume_A3": 17.0, "from_the_nearest_Al_site_A": 0.03}, "emptiest_Al_site_before_it_was_emptied": {"height_A": 0.55, "neighbours_A": {"Al": [2.72, 2.74, 2.74, 2.74, 2.75, 2.75, 2.76], "Sc": [2.89, 2.9, 2.9]}, "next_atom_beyond_those_A": 3.92, "Voronoi_volume_A3": 16.5}, "nearest_atom_to_that_site_now_A": 2.58, "Ag_to_that_A": 4.93, "over_the_lowest_form_eV": {"r²SCAN": 1.43}}, {"form": "H", "Ag": {"height_A": 2.92, "neighbours_A": {"Al": [2.69, 2.72, 2.79, 2.79, 2.87, 2.88, 2.91, 2.91], "Sc": [2.96, 2.96, 3.12, 3.12]}, "next_atom_beyond_those_A": 3.96, "Voronoi_volume_A3": 17.0, "from_the_nearest_Al_site_A": 0.01}, "emptiest_Al_site_before_it_was_emptied": {"height_A": 2.92, "neighbours_A": {"Al": [2.72, 2.72, 2.87, 2.87, 2.88, 2.9, 2.91, 2.91], "Sc": [2.91, 2.91, 3.05, 3.05]}, "next_atom_beyond_those_A": 3.95, "Voronoi_volume_A3": 17.1}, "nearest_atom_to_that_site_now_A": 2.4, "Ag_to_that_A": 4.09, "over_the_lowest_form_eV": {"r²SCAN": 1.81}}], "main_hops": [{"hop": 1, "between_forms": ["E", "B"], "atoms_that_move_A": [["Al", 2.69]], "Al_at_the_top": {"height_A": 0.8, "neighbours_A": {"Al": [2.54, 2.68, 2.73], "Ag": [2.54]}, "next_atom_beyond_those_A": 3.03, "Voronoi_volume_A3": 21.0}, "top_over_its_two_ends_eV": {"r²SCAN": [0.33, 0.87]}, "top_over_the_lowest_form_eV": {"r²SCAN": 1.18}}, {"hop": 2, "between_forms": ["D", "B"], "atoms_that_move_A": [["Ag", 2.49]], "Ag_at_the_top": {"height_A": 1.51, "neighbours_A": {"Al": [2.55, 2.58, 2.61, 2.83], "Sc": [2.85]}, "next_atom_beyond_those_A": 3.23, "Voronoi_volume_A3": 20.9}, "top_over_its_two_ends_eV": {"r²SCAN": [0.47, 0.89]}, "top_over_the_lowest_form_eV": {"r²SCAN": 1.2}}, {"hop": 3, "between_forms": ["one that isn't listed", "one that isn't listed"], "atoms_that_move_A": [["Al", 2.61]], "Al_at_the_top": {"height_A": 1.15, "neighbours_A": {"Al": [2.55, 2.64, 2.71, 2.86, 3.08, 3.11, 3.3], "Sc": [2.8]}, "next_atom_beyond_those_A": 3.66, "Voronoi_volume_A3": 21.3}, "top_over_the_lowest_form_eV": {"r²SCAN": 2.12}}, {"hop": 4, "between_forms": ["F", "C"], "atoms_that_move_A": [["Ag", 2.99], ["Al", 2.56]], "Ag_at_the_top": {"height_A": 1.8, "neighbours_A": {"Al": [2.48, 2.56, 2.62, 2.76, 2.77], "Sc": [2.83, 2.96]}, "next_atom_beyond_those_A": 3.32, "Voronoi_volume_A3": 19.0}, "top_over_its_two_ends_eV": {"r²SCAN": [0.87, 1.81]}, "top_over_the_lowest_form_eV": {"r²SCAN": 2.15}}, {"hop": 5, "between_forms": ["G", "H"], "atoms_that_move_A": [["Al", 2.42]], "Al_at_the_top": {"height_A": 1.6, "neighbours_A": {"Al": [2.57, 2.58, 2.92, 2.98, 3.19], "Sc": [2.82, 2.82]}, "next_atom_beyond_those_A": 3.56, "Voronoi_volume_A3": 21.1}, "top_over_its_two_ends_eV": {"r²SCAN": [0.77, 0.4]}, "top_over_the_lowest_form_eV": {"r²SCAN": 2.21}}], "lowest_route_along_[001]": {"hops_in_a_repeat": 10, "repeat_A": {"[001]": 4.09, "[1-30]": 0.0}, "highest_hop": 2, "migration_barrier_eV": {"r²SCAN": 1.2, "PBEsol": 1.15, "RPBE": 0.97}}, "lowest_route_along_[1-30]": {"hops_in_a_repeat": 42, "repeat_A": {"[001]": 0.0, "[1-30]": 12.92}, "highest_hop": 5, "migration_barrier_eV": {"r²SCAN": 2.21, "PBEsol": 2.09, "RPBE": 1.87}}}], "result": {"in the perfect crystal": {"migration_barrier_eV": {"r²SCAN": 1.11, "PBEsol": 1.14, "RPBE": 0.96}}, "along [001]": {"migration_barrier_eV": {"r²SCAN": 1.2, "PBEsol": 1.15, "RPBE": 0.97}}, "along [1-30]": {"migration_barrier_eV": {"r²SCAN": 2.21, "PBEsol": 2.09, "RPBE": 1.87}}, "segregation_energy_eV_negative_if_bound": {"r²SCAN": -1.54, "PBEsol": -1.49, "RPBE": -1.26}, "easiest_top_over_the_lowest_state_in_the_perfect_crystal_eV": {"r²SCAN": -0.34, "PBEsol": -0.33, "RPBE": -0.29}, "easiest_direction_less_the_perfect_crystal_eV": {"r²SCAN": 0.09, "PBEsol": 0.01, "RPBE": 0.01}, "agreement": "In r²SCAN the migration barrier is higher along the boundary. In PBEsol and RPBE the difference is within 0.05 eV of zero. They span 0.08 eV, or 89% of the largest.", "with_the_segregation_energy_counted": {"about": "That difference plus the segregation energy is the change in the activation energy of the flux that this defect carries, while it's dilute and in equilibrium with the perfect crystal. A strongly bound one soon fills its sites, and then gains less. Another defect may carry more.", "easiest_direction_less_the_perfect_crystal_eV": {"r²SCAN": -1.45, "PBEsol": -1.48, "RPBE": -1.25}, "agreement": "The methods agree on the sign. In r²SCAN, PBEsol and RPBE that flux has a lower activation energy along the boundary. They span 0.23 eV, or 16% of the largest."}, "log10_rates": {"about": "The common logarithm of (kT/h) exp(−E/kT), per second, with that migration barrier as E. The prefactor is assumed, and entropies and correlation are left out, so it may be off by a few powers of ten. It's for a defect that is already there.", "at_100_C": {"easiest direction": {"r²SCAN": -3.3, "PBEsol": -2.6, "RPBE": -0.2, "spread": 3.1}, "perfect crystal": {"r²SCAN": -2.1, "PBEsol": -2.5, "RPBE": -0.1, "spread": 2.4}}, "at_400_C": {"easiest direction": {"r²SCAN": 4.2, "PBEsol": 4.5, "RPBE": 5.9, "spread": 1.7}, "perfect crystal": {"r²SCAN": 4.8, "PBEsol": 4.6, "RPBE": 6.0, "spread": 1.4}}}}, "structures": {"of": "Ag in place of Al, with one Al vacancy, at the boundary, relaxed in r²SCAN", "cell_A": [[8.1732, 0.0, 0.0], [4.0866, 12.923, 0.0], [0.0, 0.0, 29.1493]], "boundary_at_z_A": 14.57, "symbols": "Sc Sc Sc Sc Sc Sc Al Al Al Al Al Al Al Al Al Al Al Al Al Al Al Al Al Al Sc Sc Sc Sc Sc Sc Sc Sc Sc Sc Sc Sc Sc Sc Sc Sc Sc Sc Sc Sc Sc Sc Sc Sc Sc Sc Sc Sc Sc Sc Sc Sc Sc Sc Sc Sc Sc Sc Al Al Al Al Al Al Al Al Al Al Al Al Al Al Al Al Al Al Al Al Al Al Al Al Al Al Al Al Al Al Al Al Al Al Al Al Al Al Al Al Al Al Al Al Al Al Al Al Al Al Al Al Al Al Al Al Al Al Al Al Al Al Al Al Al Al Al Al Al Al Al Al Al Al Al Al Al Al Al Al Al Al Al Al Al Al Al Al Al Al Al Al Al Al Al Al Al Al Al Al Al Al Al Al Al Al Al Al Al Al Al Al Ag", "lowest_form_A": [[3.06, 11.27, 1.95], [1.02, 10.69, 28.38], [1.02, 3.98, 28.72], [7.15, 11.27, 1.95], [5.11, 10.69, 28.38], [5.11, 3.98, 28.72], [3.06, 8.68, 0.65], [3.06, 2.18, 0.86], [1.02, 6.67, 1.2], [1.02, 0.28, 1.24], [3.06, 4.71, 1.86], [3.06, 8.88, 27.26], [3.06, 2.26, 27.37], [3.06, 12.73, 28.6], [3.06, 6.12, 28.77], [7.15, 8.68, 0.65], [7.15, 2.18, 0.86], [5.11, 6.67, 1.2], [5.11, 0.28, 1.24], [7.15, 4.71, 1.86], [7.15, 8.88, 27.26], [7.15, 2.26, 27.37], [7.15, 12.73, 28.6], [7.15, 6.12, 28.77], [3.06, 7.35, 3.22], [3.07, 3.5, 4.55], [3.06, 12.53, 5.8], [3.06, 8.64, 7.12], [3.06, 4.76, 8.43], [3.06, 0.86, 9.7], [3.06, 9.93, 10.92], [3.07, 5.99, 12.4], [3.05, 2.18, 13.82], [3.06, 8.93, 14.11], [1.02, 1.69, 16.51], [1.02, 5.6, 17.78], [1.02, 9.44, 19.1], [1.02, 0.41, 20.34], [1.02, 4.29, 21.67], [1.02, 8.16, 22.99], [1.02, 12.04, 24.24], [1.02, 2.98, 25.48], [1.02, 6.9, 26.94], [7.15, 7.35, 3.22], [7.15, 3.5, 4.55], [7.15, 12.53, 5.8], [7.15, 8.64, 7.12], [7.15, 4.76, 8.43], [7.15, 0.86, 9.7], [7.15, 9.93, 10.92], [7.15, 5.99, 12.4], [7.16, 2.18, 13.82], [7.15, 8.93, 14.12], [5.11, 1.7, 16.52], [5.11, 5.62, 17.77], [5.11, 9.44, 19.1], [5.11, 0.42, 20.37], [5.11, 4.29, 21.67], [5.11, 8.16, 22.98], [5.11, 12.04, 24.24], [5.11, 2.98, 25.48], [5.11, 6.9, 26.94], [1.02, 9.31, 2.44], [1.02, 2.92, 2.51], [3.06, 0.91, 3.26], [1.02, 11.9, 3.86], [1.02, 5.42, 3.86], [3.06, 9.94, 4.49], [1.02, 8.0, 5.15], [1.02, 1.55, 5.17], [3.06, 6.06, 5.82], [1.02, 10.58, 6.44], [1.02, 4.13, 6.48], [3.07, 2.18, 7.13], [1.02, 0.25, 7.75], [1.02, 6.7, 7.76], [3.07, 11.22, 8.39], [1.02, 9.26, 9.06], [1.02, 2.81, 9.09], [3.06, 7.33, 9.76], [1.02, 11.87, 10.33], [1.02, 5.44, 10.38], [3.06, 3.4, 11.03], [1.02, 1.45, 11.71], [1.02, 8.04, 11.78], [3.07, 12.42, 12.36], [1.02, 3.99, 12.7], [1.02, 10.63, 12.83], [1.02, 0.06, 14.13], [1.02, 6.82, 14.21], [1.02, 4.27, 15.22], [3.07, 6.29, 15.78], [3.07, 12.65, 15.85], [1.02, 8.25, 16.43], [3.06, 3.64, 17.0], [3.12, 10.08, 17.05], [1.02, 12.05, 17.84], [3.06, 1.05, 18.41], [3.07, 7.56, 18.37], [1.02, 3.01, 19.05], [3.07, 4.94, 19.7], [3.07, 11.38, 19.7], [1.02, 6.88, 20.37], [3.06, 2.35, 21.0], [3.06, 8.8, 21.03], [1.02, 10.74, 21.67], [3.07, 12.67, 22.29], [3.06, 6.23, 22.3], [1.02, 1.7, 22.93], [3.06, 3.65, 23.61], [3.06, 10.1, 23.63], [1.02, 5.58, 24.31], [3.07, 1.04, 24.87], [3.07, 7.47, 24.93], [1.02, 9.49, 25.58], [3.06, 11.41, 26.22], [3.06, 4.87, 26.34], [1.02, 0.45, 26.89], [5.11, 9.31, 2.44], [5.11, 2.92, 2.51], [7.15, 0.91, 3.26], [5.11, 11.9, 3.86], [5.11, 5.42, 3.86], [7.15, 9.94, 4.49], [5.11, 8.0, 5.15], [5.11, 1.55, 5.17], [7.15, 6.06, 5.82], [5.11, 10.58, 6.44], [5.11, 4.13, 6.48], [7.15, 2.18, 7.13], [5.11, 0.24, 7.75], [5.11, 6.7, 7.76], [7.15, 11.22, 8.39], [5.11, 9.26, 9.06], [5.11, 2.82, 9.09], [7.15, 7.33, 9.76], [5.11, 11.86, 10.35], [5.11, 5.43, 10.38], [7.15, 3.4, 11.03], [5.11, 1.47, 11.68], [5.11, 8.04, 11.78], [7.14, 12.42, 12.36], [5.11, 3.99, 12.7], [5.11, 10.62, 12.86], [5.11, 0.15, 14.08], [5.11, 6.84, 14.22], [5.11, 4.28, 15.22], [7.15, 6.29, 15.78], [7.15, 12.65, 15.85], [5.11, 8.35, 16.37], [7.15, 3.64, 17.0], [7.09, 10.08, 17.05], [5.11, 11.98, 17.69], [7.15, 1.05, 18.41], [7.15, 7.56, 18.37], [5.11, 3.01, 19.05], [7.15, 4.94, 19.71], [7.14, 11.39, 19.7], [5.11, 6.88, 20.37], [7.15, 2.35, 21.0], [7.16, 8.8, 21.03], [5.11, 10.74, 21.66], [7.15, 12.67, 22.29], [7.15, 6.23, 22.3], [5.11, 1.7, 22.94], [7.15, 3.65, 23.61], [7.15, 10.1, 23.63], [5.11, 5.58, 24.31], [7.15, 1.04, 24.87], [7.15, 7.47, 24.93], [5.11, 9.49, 25.58], [7.15, 11.41, 26.22], [7.15, 4.87, 26.34], [5.11, 0.45, 26.89], [1.02, 10.76, 15.51]], "top_of_the_easiest_route_A": [[3.06, 11.27, 1.95], [1.02, 10.69, 28.38], [1.02, 3.98, 28.72], [7.15, 11.27, 1.95], [5.11, 10.69, 28.38], [5.11, 3.98, 28.72], [3.06, 8.68, 0.65], [3.06, 2.18, 0.86], [1.02, 6.67, 1.2], [1.02, 0.28, 1.24], [3.06, 4.71, 1.86], [3.06, 8.88, 27.26], [3.06, 2.26, 27.37], [3.06, 12.73, 28.6], [3.06, 6.12, 28.77], [7.15, 8.68, 0.65], [7.15, 2.18, 0.86], [5.11, 6.67, 1.2], [5.11, 0.28, 1.24], [7.15, 4.71, 1.86], [7.15, 8.88, 27.26], [7.15, 2.26, 27.37], [7.15, 12.73, 28.6], [7.15, 6.12, 28.77], [3.07, 7.35, 3.22], [3.07, 3.5, 4.55], [3.07, 12.52, 5.8], [3.07, 8.63, 7.12], [3.07, 4.74, 8.43], [3.07, 0.84, 9.72], [3.07, 9.91, 10.93], [3.06, 5.96, 12.37], [3.07, 2.17, 13.81], [3.13, 8.77, 14.02], [1.02, 1.72, 16.53], [1.01, 5.59, 17.78], [1.01, 9.46, 19.05], [1.02, 0.43, 20.38], [1.02, 4.31, 21.68], [1.02, 8.17, 22.97], [1.02, 12.05, 24.24], [1.02, 2.98, 25.48], [1.02, 6.91, 26.94], [7.15, 7.35, 3.22], [7.16, 3.5, 4.55], [7.16, 12.52, 5.8], [7.16, 8.63, 7.12], [7.16, 4.75, 8.43], [7.15, 0.84, 9.71], [7.16, 9.91, 10.95], [7.16, 5.97, 12.36], [7.14, 2.19, 13.81], [7.12, 8.93, 14.14], [5.09, 1.71, 16.53], [5.1, 5.6, 17.78], [5.09, 9.47, 19.04], [5.1, 0.43, 20.37], [5.1, 4.31, 21.68], [5.1, 8.17, 22.97], [5.1, 12.05, 24.24], [5.11, 2.98, 25.48], [5.11, 6.91, 26.94], [1.02, 9.31, 2.44], [1.02, 2.91, 2.51], [3.07, 0.91, 3.26], [1.02, 11.89, 3.86], [1.02, 5.42, 3.86], [3.07, 9.93, 4.5], [1.02, 8.0, 5.16], [1.02, 1.54, 5.17], [3.07, 6.06, 5.82], [1.02, 10.57, 6.45], [1.03, 4.12, 6.48], [3.07, 2.17, 7.13], [1.03, 0.23, 7.76], [1.03, 6.69, 7.75], [3.07, 11.21, 8.39], [1.02, 9.25, 9.06], [1.03, 2.8, 9.09], [3.07, 7.32, 9.75], [1.03, 11.84, 10.36], [1.02, 5.42, 10.37], [3.07, 3.38, 11.03], [1.03, 1.46, 11.68], [1.03, 8.02, 11.78], [3.06, 12.43, 12.36], [1.02, 3.98, 12.69], [1.08, 10.6, 12.92], [1.01, 0.15, 14.09], [1.0, 6.78, 14.18], [1.01, 4.25, 15.22], [3.06, 6.23, 15.75], [3.08, 12.8, 15.87], [0.96, 8.16, 16.41], [3.06, 3.64, 17.01], [0.97, 12.08, 17.79], [3.06, 1.06, 18.43], [3.05, 7.56, 18.32], [1.01, 3.02, 19.07], [3.06, 4.97, 19.71], [3.05, 11.41, 19.69], [1.01, 6.9, 20.36], [3.06, 2.37, 21.01], [3.06, 8.83, 20.98], [1.02, 10.75, 21.65], [3.06, 12.68, 22.29], [3.06, 6.24, 22.3], [1.02, 1.71, 22.94], [3.06, 3.66, 23.62], [3.06, 10.1, 23.62], [1.02, 5.59, 24.31], [3.06, 1.04, 24.87], [3.06, 7.48, 24.92], [1.02, 9.5, 25.58], [3.06, 11.41, 26.22], [3.06, 4.87, 26.33], [1.02, 0.45, 26.89], [5.11, 9.31, 2.44], [5.11, 2.91, 2.51], [7.16, 0.91, 3.26], [5.11, 11.9, 3.86], [5.11, 5.42, 3.86], [7.15, 9.93, 4.49], [5.11, 8.0, 5.16], [5.11, 1.54, 5.17], [7.16, 6.06, 5.82], [5.11, 10.57, 6.45], [5.11, 4.12, 6.48], [7.16, 2.17, 7.13], [5.11, 0.23, 7.76], [5.11, 6.69, 7.75], [7.16, 11.21, 8.4], [5.12, 9.26, 9.06], [5.11, 2.8, 9.09], [7.16, 7.32, 9.75], [5.11, 11.85, 10.34], [5.11, 5.42, 10.37], [7.16, 3.39, 11.03], [5.11, 1.45, 11.71], [5.12, 8.0, 11.76], [7.17, 12.39, 12.4], [5.12, 3.98, 12.7], [5.09, 10.63, 12.85], [5.12, 0.08, 14.15], [5.14, 6.73, 14.18], [5.1, 4.23, 15.23], [4.86, 10.67, 15.59], [7.16, 6.27, 15.79], [7.12, 12.65, 15.85], [5.13, 8.17, 16.41], [7.15, 3.64, 17.02], [7.18, 10.1, 16.99], [5.12, 12.09, 17.84], [7.14, 1.09, 18.44], [7.14, 7.54, 18.39], [5.1, 3.03, 19.07], [7.14, 4.96, 19.72], [7.15, 11.4, 19.71], [5.1, 6.9, 20.36], [7.14, 2.37, 21.02], [7.14, 8.82, 21.0], [5.1, 10.75, 21.65], [7.15, 12.68, 22.3], [7.15, 6.25, 22.3], [5.1, 1.71, 22.94], [7.15, 3.66, 23.61], [7.15, 10.1, 23.62], [5.1, 5.59, 24.31], [7.15, 1.04, 24.87], [7.15, 7.48, 24.92], [5.11, 9.5, 25.58], [7.15, 11.41, 26.22], [7.15, 4.87, 26.33], [5.11, 0.45, 26.89], [2.08, 10.43, 16.09]]}, "run_times": ["search for forms and paths on the learned potential PET-MAD, 2 runs (175 atoms): 35 to 2,724 s each on 16 vCPUs (Intel Xeon).", "r²SCAN relaxations of forms, paths and saddles in the DFT code, 25 runs (175 atoms): 12 to 117 s each on one H100.", "force constants on the learned potential PET-MAD, from which DFT's optimiser starts, 22 runs (175 atoms): 48 to 740 s each on 8 vCPUs (AMD EPYC, AMD EPYC 9755, Intel Xeon).", "search for forms and paths on the learned potential PET-MAD, 19 runs (107 to 175 atoms): 3 to 313 s each on 8 vCPUs (AMD EPYC, AMD EPYC 9755, Intel Xeon).", "r²SCAN single point, with a search for lower electronic states, in the DFT code, 14 runs (175 to 176 atoms): 44 to 59 s each on one H100.", "PBEsol stresses of the perfect crystal, for its lattice, in the DFT code (4 atoms): 5 s on 16 vCPUs (AMD EPYC).", "PBEsol single point, with a search for lower electronic states, in the DFT code, 6 runs (175 to 176 atoms): 20 to 26 s each on one H100.", "RPBE stresses of the perfect crystal, for its lattice, in the DFT code (4 atoms): 5 s on 16 vCPUs (AMD EPYC).", "RPBE single point, with a search for lower electronic states, in the DFT code, 6 runs (175 to 176 atoms): 22 to 43 s each on one H100.", "r²SCAN relaxations of forms, paths and saddles in the DFT code, 15 runs (107 atoms): 143 to 462 s each on 8 vCPUs (AMD EPYC 9755).", "r²SCAN single point, with a search for lower electronic states, in the DFT code, 11 runs (107 to 108 atoms): 212 to 414 s each on 8 vCPUs (AMD EPYC, AMD EPYC 9755).", "PBEsol single point, with a search for lower electronic states, in the DFT code, 5 runs (107 to 108 atoms): 91 to 128 s each on 8 vCPUs (AMD EPYC, AMD EPYC 9755).", "RPBE single point, with a search for lower electronic states, in the DFT code, 5 runs (107 to 108 atoms): 97 to 135 s each on 8 vCPUs (AMD EPYC, AMD EPYC 9755)."]}